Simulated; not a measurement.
{"material": "perovskite SrTiO₃ with 2 Ba for Sr in 8 formula units, with its cations in a quasi-random order, stress-free", "wanted": "its energy against competing phases", "series": ["perovskite SrTiO₃ with n times 1 Ba for Sr, with its cations in a quasi-random order, stress-free: the share changes", "perovskite SrTiO₃ with 2 M for Sr in 8 formula units, with its cations in a quasi-random order, stress-free: M changes", "perovskite SrMO₃ with 2 Ba for Sr in 8 formula units, with its cations in a quasi-random order, stress-free: M changes"], "method": "Plane-wave PAW DFT in VASP 6.6.1 (a patched build, r10), at 0 K and without spin, in a neutral periodic cell, Sr₆Ba₂Ti₈O₂₄. It has a cutoff of 600 eV, mostly the GW potentials, a correction for Pulay stress, and 8 k-points, moved a quarter of a step off Γ. Its cations' order is the one in that cell whose pair correlations are nearest to a random alloy's. The learned potential PET-MAD searched for distortions from 34 shaken starts, and PBEsol relaxed its lowest minimum. As the cell repeats, its added Ba atoms form endless rows of sites under 4 Å apart. Each functional relaxed the atoms and the lattice itself, and went on downhill wherever a vibration at Γ was unstable, alone or with a strain, whose stiffness was taken from the learned potential. So only distortions with this cell's period were tried. Each other phase has its own search and relaxations, in a cell and on a k-mesh of its own. HSE06's energies are for the r²SCAN+rVV10 structures, as PBEsol's on a fine k-mesh plus the hybrid's change from it on a coarse one.", "definitions": "A formula unit is that of the undoped host, SrTiO₃, with its share of any added or missing atoms. Energies have no zero-point or thermal part, and no surfaces. A cell's framework is the bonds of the cations on Ti's sites, up to 1.3 times each one's mean length. The cell counts as its phase while it keeps most of the ideal framework's bonds, gains few others, and keeps roughly its shape, so it may be tilted, distorted, or rebuilt around a dopant. Coordinations are Hoppe's effective ones. Other compounds of these elements, which weren't tried, may lie lower.", "known_errors": ["These energies have no check against measurements for such oxides.", "In four cases, finer k-meshes moved these energies by up to 1.5 meV per formula unit (6% of that difference), and HSE06's by up to 4 meV (1% of that one).", "A doped cell is one arrangement, and not an average over them. So the arrangement, and the cell's shape, can decide the sign of a change, and of a trend with the share.", "The learned potential slightly favours polar forms. Of the first 135 cells that were searched again from another seed, two ended lower, by 1 and 4 meV per formula unit. "], "a_formula_unit_could_split_into": {"perovskite SrTiO₃": 0.75, "perovskite BaTiO₃": 0.25}, "its energy over the compounds into which it could split, in meV per formula unit": {"r²SCAN+rVV10": 12.9, "PBEsol": 12.0, "LDA": 14.8, "HSE06": 13.2, "methods_agree_on_the_sign": "yes"}, "each_phase_in_r²SCAN+rVV10": {"perovskite": {"space_group": "Cm", "a_b_c_A": [3.928, 3.928, 3.915], "volume_per_formula_unit_A3": 60.4, "mean_bond_A_and_coordination": {"Ba": [2.814, 12.0], "Sr": [2.757, 11.9], "Ti": [1.952, 5.8]}, "framework's_bonds": {"ideal": 48, "lost": 0, "new": 0}, "largest_shift_from_an_ideal_site_A": 0.12, "HSE06_gap_eV": 3.48}, "perovskite SrTiO₃": {"space_group": "Cc", "a_b_c_A": [3.899, 3.899, 3.894], "volume_per_formula_unit_A3": 59.2, "mean_bond_A_and_coordination": {"Sr": [2.743, 11.7], "Ti": [1.949, 5.9]}, "framework's_bonds": {"ideal": 24, "lost": 0, "new": 0}, "largest_shift_from_an_ideal_site_A": 0.13, "HSE06_gap_eV": 3.49}, "perovskite BaTiO₃": {"space_group": "R3m", "a_b_c_A": [4.005, 4.005, 4.007], "volume_per_formula_unit_A3": 64.27, "mean_bond_A_and_coordination": {"Ba": [2.829, 11.9], "Ti": [1.952, 5.1]}, "framework's_bonds": {"ideal": 24, "lost": 0, "new": 0}, "largest_shift_from_an_ideal_site_A": 0.19, "HSE06_gap_eV": 3.87}}, "run_times": ["a search with the learned potential PET-MAD, 3 runs (20 to 40 atoms): 81 to 157 s each on 16 vCPUs (AMD EPYC, Intel Xeon).", "PBEsol relaxation in VASP, 2 runs (40 atoms): 344 to 1,182 s each on 32 vCPUs (AMD EPYC, Intel Xeon).", "PBEsol forces on displaced atoms in VASP, 4 runs (40 atoms): 1,546 to 3,284 s each on 32 vCPUs (AMD EPYC, Intel Xeon).", "r²SCAN+rVV10 relaxation in VASP, 2 runs (40 atoms): 995 to 1,269 s each on 32 vCPUs (AMD EPYC).", "PBEsol permittivity and Born charges by perturbation theory in VASP, 2 runs (40 atoms): 1,661 to 2,184 s each on 32 vCPUs (AMD EPYC).", "r²SCAN+rVV10 forces on displaced atoms in VASP, 3 runs (40 atoms): 1,387 to 1,947 s each on 32 vCPUs (AMD EPYC).", "r²SCAN+rVV10 relaxation under constant forces in VASP, 5 runs (40 atoms): 1,225 to 2,234 s each on 32 vCPUs (AMD EPYC, Intel Xeon).", "r²SCAN+rVV10 levels on a fine mesh in VASP (40 atoms): 938 s on 32 vCPUs (AMD EPYC).", "PBEsol relaxation under constant forces in VASP, 2 runs (40 atoms): 734 to 966 s each on 32 vCPUs (AMD EPYC).", "PBEsol levels on a fine mesh in VASP, 2 runs (40 atoms): 510 to 820 s each on 32 vCPUs (AMD EPYC).", "LDA relaxation in VASP (40 atoms): 1,159 s on 32 vCPUs (AMD EPYC).", "LDA forces on displaced atoms in VASP, 2 runs (40 atoms): 311 to 1,460 s each on 32 vCPUs (AMD EPYC).", "LDA permittivity and Born charges by perturbation theory in VASP (40 atoms): 2,363 s on 32 vCPUs (AMD EPYC).", "LDA relaxation under constant forces in VASP, 3 runs (40 atoms): 354 to 1,268 s each on 32 vCPUs (AMD EPYC, Intel Xeon).", "LDA levels on a fine mesh in VASP (40 atoms): 522 s on 32 vCPUs (AMD EPYC).", "HSE06 single point in VASP, 3 runs (20 to 40 atoms): 371 to 1,359 s each on 32 vCPUs (AMD EPYC).", "dielectric-dependent hybrid single point in VASP (40 atoms): 944 s on 32 vCPUs (AMD EPYC).", "PBEsol relaxation in VASP, 6 runs (20 atoms): 125 to 316 s each on 16 vCPUs (AMD EPYC, Intel Xeon).", "PBEsol forces on displaced atoms in VASP, 4 runs (20 atoms): 767 to 1,289 s each on 16 vCPUs (AMD EPYC).", "r²SCAN+rVV10 relaxation in VASP, 3 runs (20 atoms): 293 to 1,237 s each on 16 vCPUs (AMD EPYC).", "PBEsol permittivity and Born charges by perturbation theory in VASP, 2 runs (20 atoms): 1,120 to 1,308 s each on 16 vCPUs (AMD EPYC, Intel Xeon).", "r²SCAN+rVV10 forces on displaced atoms in VASP, 5 runs (20 atoms): 593 to 859 s each on 16 vCPUs (AMD EPYC).", "LDA relaxation in VASP, 2 runs (20 atoms): 174 to 856 s each on 16 vCPUs (AMD EPYC, Intel Xeon).", "LDA forces on displaced atoms in VASP, 3 runs (20 atoms): 135 to 547 s each on 16 vCPUs (AMD EPYC).", "PBEsol levels on a fine mesh in VASP, 2 runs (20 atoms): 176 to 291 s each on 16 vCPUs (AMD EPYC)."]}